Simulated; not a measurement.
{"property": "wetting of a surface by a metal: the energies of its first pseudomorphic layers", "metal": "Zn", "substrate": "Nb(100)", "series": ["Whole layers on Nb(100), by the metal", "Whole layers of Zn, by the substrate"], "slab": "The slab was cut from the bulk crystal, and its lowest 2 atoms are held. Its cell has 10 atoms.", "method": "Plane-wave PAW DFT, with a dipole correction, a 15×15 k-mesh and 0.15 eV of Gaussian smearing, from which the energies are extrapolated to none. r²SCAN+rVV10 (cutoff 450 eV) chose the structures. PBEsol (420 eV), rev-vdW-DF2 (420 eV) and RPBE (420 eV) relaxed those again wherever they give a value, with no wider search. Each of these has its own lattice constant. In the DFT code each final energy had a search for lower electronic states with collinear spins, which doesn't try every magnetic order. There is no spin–orbit, zero-point or thermal term, and no vibrations were calculated. The free atom is in each method's lowest state, which needn't be the real atom's.", "search": "Each layer has one atom in the face's smallest cell. It was relaxed from each deep hollow of the best stack so far. Each method then relaxed the best again from a shifted start with no symmetry, while the other places may be saddles. The buried layer began as the first, with its atom and the substrate's top one swapped. The face's smallest cell allows nothing with a longer period, such as a slightly denser or looser layer, a dislocation, a ripple, or an alloy or antiferromagnetic order within a layer, any of which could lie lower. The clean face is unreconstructed too, which favours wetting where the real one reconstructs.", "definitions": "A layer's energy is the best stack's with it less the best without it, for each atom, over the unstrained bulk metal. If the first is negative, a whole layer is lower than large islands on this bare surface, so the metal wets it in equilibrium. If it's positive, this pseudomorphic layer alone doesn't wet.", "known_errors": "This method missed our own mark against measurements. In r²SCAN+rVV10 the first layer's sign gave the observed growth in 29 of 35 pairs, and wrongly said 'wets' in 1 and 'does not wet' in 5, while guessing that metals alone are wetted gets 29. Most of the latter misses are cobalt's. Real growth needn't be in equilibrium, and no nitride or carbide was among those pairs. On twelve of their own faces, metals' layers, which should be zero, were within 0.04 eV of it (about 1% of their cohesive energies). The smallest cell can hold a layer that isn't stable. Growing a stack layer by layer can miss a lower one. ", "layers'_energies_over_the_bulk_metal_eV": {"layer 1": {"r²SCAN+rVV10": -0.73, "PBEsol": -0.76, "rev-vdW-DF2": -0.8, "RPBE": -0.75}, "layer 2": {"r²SCAN+rVV10": -0.02, "PBEsol": -0.02, "rev-vdW-DF2": -0.04, "RPBE": -0.03}, "layer 3": {"r²SCAN+rVV10": 0.03, "PBEsol": 0.01, "rev-vdW-DF2": -0.02, "RPBE": -0.03}}, "agreement_on_the_sign": {"layer 1": "all 4 methods agree", "layer 2": "too close to tell, as a value is within 0.04 eV of zero", "layer 3": "too close to tell, as a value is within 0.04 eV of zero"}, "first_layer's_change_of_the_surface_energy_J_per_m2": {"r²SCAN+rVV10": -1.08, "PBEsol": -1.13, "rev-vdW-DF2": -1.19, "RPBE": -1.09}, "first_layer's_binding_against_free_atoms_eV": {"r²SCAN+rVV10": 2.42, "PBEsol": 2.34, "rev-vdW-DF2": 1.91, "RPBE": 1.49}, "first_layer_buried_under_the_substrate's_top_layer_over_lying_on_it_eV": {"r²SCAN+rVV10": 1.11, "PBEsol": 1.2, "rev-vdW-DF2": 1.25, "RPBE": 1.27}, "free_atom's_unpaired_electrons": {"r²SCAN+rVV10": 0.0, "PBEsol": 0.0, "rev-vdW-DF2": 0.0, "RPBE": 0.0}, "bulk_metal_cohesive_energy_eV": {"r²SCAN+rVV10": 1.69, "PBEsol": 1.58, "rev-vdW-DF2": 1.1, "RPBE": 0.74}, "in_r²SCAN+rVV10": {"surface_cell_ang": [[3.294, 0.0], [0.0, 3.294]], "bulk_metal": "hcp, with a = 2.594 Å and c = 4.880 Å", "principal_strains_of_the_layers_percent": {"against bcc (100) at the same volume per atom": [7.9, 7.9]}, "clean_slab": {"work_function_eV": 3.65}, "with 1 layer": {"neighbours_beneath_from_the_first_layer_up": ["4 Nb at 2.75 Å and 1 Nb at 3.02 Å, and straight above Nb at a depth of 3.02 Å"], "bader_charges_from_the_first_layer_up_e": [-0.36], "Hirshfeld_moments_from_the_first_layer_up_muB": [0.0], "work_function_eV": 4.51, "atoms_ang": ["Nb 0.000 0.000 2.000", "Nb 1.647 1.647 3.647", "Nb 0.000 0.000 5.248", "Nb 1.647 1.647 6.946", "Nb 0.000 0.000 8.581", "Nb 1.644 1.644 10.236", "Nb -0.009 -0.009 11.857", "Nb 1.632 1.632 13.559", "Nb -0.018 -0.018 15.178", "Nb 1.627 1.627 16.722", "Zn 3.274 3.274 18.194"]}, "with 2 layers": {"neighbours_beneath_from_the_first_layer_up": ["1 Nb at 2.83 Å, 3 Nb at 2.84 Å and 1 Nb at 3.13 Å, and straight above Nb at a depth of 3.13 Å", "4 Zn at 2.62 Å and 1 Nb at 2.81 Å, and straight above Nb at a depth of 2.81 Å"], "bader_charges_from_the_first_layer_up_e": [-0.3, -0.07], "Hirshfeld_moments_from_the_first_layer_up_muB": [0.0, 0.0], "work_function_eV": 4.25, "atoms_ang": ["Nb 0.000 0.000 2.000", "Nb 1.647 1.647 3.647", "Nb -0.002 -0.002 5.250", "Nb 1.641 1.641 6.945", "Nb -0.011 -0.011 8.581", "Nb 1.633 1.633 10.233", "Nb -0.018 -0.018 11.860", "Nb 1.625 1.625 13.542", "Nb -0.024 -0.024 15.166", "Nb 1.619 1.619 16.677", "Zn 3.264 3.264 18.295", "Zn 4.911 4.911 19.485"]}, "with 3 layers": {"neighbours_beneath_from_the_first_layer_up": ["4 Nb at 2.76 Å and 1 Nb at 3.01 Å, and straight above Nb at a depth of 3.01 Å", "4 Zn at 2.75 Å and 1 Nb at 2.95 Å, and straight above Nb at a depth of 2.95 Å", "4 Zn at 2.62 Å and 1 Zn at 2.67 Å, and straight above Zn at a depth of 2.67 Å"], "bader_charges_from_the_first_layer_up_e": [-0.34, -0.07, 0.0], "Hirshfeld_moments_from_the_first_layer_up_muB": [0.0, 0.0, 0.0], "work_function_eV": 3.75, "atoms_ang": ["Nb 0.000 0.000 2.000", "Nb 1.647 1.647 3.647", "Nb 0.000 0.000 5.250", "Nb 1.645 1.645 6.946", "Nb -0.004 -0.004 8.582", "Nb 1.640 1.640 10.235", "Nb -0.009 -0.009 11.861", "Nb 1.635 1.635 13.554", "Nb -0.013 -0.013 15.178", "Nb 1.632 1.632 16.705", "Zn 3.279 3.279 18.188", "Zn 4.923 4.923 19.653", "Zn 6.569 6.569 20.860"]}, "with the buried layer": {"top_atoms_ang": ["Nb 1.632 1.632 13.496", "Nb -0.015 -0.015 15.114", "Zn 1.631 1.631 16.530", "Nb 3.278 3.278 17.920"]}}, "run_times": ["r²SCAN+rVV10 relaxation of a bulk metal in the DFT code, 2 runs (1 to 2 atoms): 10 s each on 8 vCPUs (AMD EPYC).", "r²SCAN+rVV10 relaxation of a clean slab (10 atoms): 132 s on 16 vCPUs (AMD EPYC).", "r²SCAN+rVV10 relaxation of whole layers, with the search for lower states, in the DFT code, 4 runs (11 to 13 atoms): 211 to 619 s each on 8 vCPUs (AMD EPYC, Intel Xeon).", "r²SCAN+rVV10 relaxation of whole layers from a shifted start, with no symmetry, in the DFT code, 8 runs (11 to 13 atoms): 101 to 469 s each on 8 vCPUs (AMD EPYC).", "PBEsol relaxation of a bulk metal in the DFT code, 2 runs (1 to 2 atoms): 8 s each on 8 vCPUs (AMD EPYC).", "PBEsol relaxation of a clean slab (10 atoms): 10 s on 16 vCPUs (AMD EPYC).", "PBEsol relaxation of whole layers, with the search for lower states, in the DFT code, 4 runs (11 to 13 atoms): 110 to 174 s each on 8 vCPUs (AMD EPYC).", "PBEsol relaxation of whole layers from a shifted start, with no symmetry, in the DFT code, 4 runs (11 to 13 atoms): 57 to 101 s each on 8 vCPUs (AMD EPYC).", "rev-vdW-DF2 relaxation of a bulk metal in the DFT code, 2 runs (1 to 2 atoms): 9 to 12 s each on 8 vCPUs (AMD EPYC).", "rev-vdW-DF2 relaxation of a clean slab (10 atoms): 12 s on 16 vCPUs (AMD EPYC).", "rev-vdW-DF2 relaxation of whole layers, with the search for lower states, in the DFT code, 4 runs (11 to 13 atoms): 120 to 205 s each on 8 vCPUs (AMD EPYC).", "rev-vdW-DF2 relaxation of whole layers from a shifted start, with no symmetry, in the DFT code, 4 runs (11 to 13 atoms): 67 to 289 s each on 8 vCPUs (AMD EPYC).", "RPBE relaxation of a bulk metal in the DFT code, 2 runs (1 to 2 atoms): 8 s each on 8 vCPUs (AMD EPYC).", "RPBE relaxation of a clean slab (10 atoms): 11 s on 16 vCPUs (AMD EPYC).", "RPBE relaxation of whole layers, with the search for lower states, in the DFT code, 4 runs (11 to 13 atoms): 124 to 246 s each on 8 vCPUs (AMD EPYC).", "RPBE relaxation of whole layers from a shifted start, with no symmetry, in the DFT code, 4 runs (11 to 13 atoms): 80 to 244 s each on 8 vCPUs (AMD EPYC).", "r²SCAN+rVV10 single point of a clean slab, with the search for lower states, in the DFT code (10 atoms): 108 s on 16 vCPUs (AMD EPYC).", "r²SCAN+rVV10 states of a free atom in the DFT code (1 atoms): 23 s on 8 vCPUs (AMD EPYC).", "PBEsol single point of a clean slab, with the search for lower states, in the DFT code (10 atoms): 41 s on 16 vCPUs (AMD EPYC).", "PBEsol states of a free atom in the DFT code (1 atoms): 11 s on 8 vCPUs (AMD EPYC).", "rev-vdW-DF2 single point of a clean slab, with the search for lower states, in the DFT code (10 atoms): 47 s on 16 vCPUs (AMD EPYC).", "rev-vdW-DF2 states of a free atom in the DFT code (1 atoms): 14 s on 8 vCPUs (AMD EPYC).", "RPBE single point of a clean slab, with the search for lower states, in the DFT code (10 atoms): 49 s on 16 vCPUs (AMD EPYC).", "RPBE states of a free atom in the DFT code (1 atoms): 7 s on 8 vCPUs (AMD EPYC)."]}